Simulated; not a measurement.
{"material": "Pnma MoO₃(100) on I-42d ZnSnP₂(110)", "family": "junctions of semiconductors and insulators", "design": {"substrate": "ZnSnP2", "film": "MoO3", "fit": 1}, "method": "One abrupt interface between two stoichiometric slabs in vacuum, at 0 K, with the film strained to the substrate. Indices are on the axes of each space group's standard setting. Each crystal was relaxed beforehand in r²SCAN+rVV10 in VASP. The learned potential PET-MAD ranked its faces and endings, and with D3 chose the arrangement, and but for magnetic metals and some other magnets set the film's thinning and inner displacements and each slab's far face, which DFT holds as they are. r²SCAN+rVV10 in our DFT code (PAW, 480 eV, dipole correction) relaxed up to 6 Å on each side of the interface, and the same atoms of each slab alone, for up to three pairs of endings. The values are those of the pair with the highest work of separation less the cost of its two cuts, which is the potential's less what the bare slabs gain in DFT. Band edges are those of the unstrained bulk crystals in HSE06, plus any spin–orbit shift from r²SCAN in VASP, lined up by the atoms' potentials in each slab's middle, and followed to the interface along any field there.", "check_against_measurements": {"summary": "The valence offsets were compared with published measurements on 103 pairs, whatever face was measured, and the conduction offsets on 40, many of them derived from measured gaps. They were 0.91 and 0.93 eV off (root mean square). Half of the valence offsets were within 0.38 eV, but 19 missed by over 1 eV, and the worst by 3.9 eV. Sorted afterwards, those with a face that is said to be made neutral by a partly filled plane, or with a warning of a field, did no better than predicting no change, and those with a gap of over 6 eV were about 1.2 eV off. The work and the dipole are unchecked. About a fifth of the library was added after this comparison: most of its magnets, ordered alloys and semimetals, every crystal of over 24 atoms, and those with Pr, Nd or a noble gas.", "properties": {"valence offset": {"bar": "missed, with a mean error in a change of 0.92 eV, against a bar of 0.35 and 1.76 for predicting no change", "least_change_taken_as_resolved": "0.95 eV"}, "conduction offset": {"bar": "missed, with a mean error in a change of 0.70 eV, against a bar of 0.35 and 1.42 for predicting no change", "least_change_taken_as_resolved": "0.95 eV"}}}, "known_limit": "Our DFT code often warns that a k-mesh, which is shifted off Γ, lacks the crystal's symmetry. For 107 bulk crystals with that warning, the HSE06 gaps were within 0.1 eV of VASP's. Its effect on the slabs is untested.", "warnings": ["Nothing tests how far the two crystals would react in time, or whether this interface could be grown. Other faces, endings or oxygen contents can give very different values."], "caution": "Some of these results are doubtful; see the notes after them.", "substrate": {"formula": "ZnSnP2", "space_group": "I-42d", "lattice_lengths_A": [5.631, 5.631, 11.285], "face": "(110)", "cells_in_the_ending": 1, "outer_planes_before_relaxing": "ZnSnP₂, ZnSnP₂ at 2.1 Å", "on_the_relaxed_bare_face": "each element's outermost atom lies at a depth of 0.0 Å for P, 0.6 Å for Sn and 0.7 Å for Zn", "hse06_gap_eV": 1.72, "r2scan_rvv10_gap_without_spin_orbit_coupling_eV": 1.29, "spin_orbit_coupling_included": true, "bare_ionisation_energy_eV": 5.61, "bare_electron_affinity_eV": 3.9}, "film": {"formula": "MoO3", "space_group": "Pnma", "lattice_lengths_A": [13.616, 3.687, 3.901], "face": "(100)", "cells_in_the_ending": 1, "outer_planes_before_relaxing": "O, MoO at 1.8 Å, O at 2.2 Å", "on_the_relaxed_bare_face": "each element's outermost atom lies at a depth of 0.0 Å for O and 1.7 Å for Mo", "note": "The lattice lengths are the unstrained crystal's, and the bare levels the strained film's.", "hse06_gap_eV": 3.2, "r2scan_rvv10_gap_without_spin_orbit_coupling_eV": 2.25, "spin_orbit_coupling_included": true, "bare_ionisation_energy_eV": 9.55, "bare_electron_affinity_eV": 6.35}, "fit": "6 cells of MoO₃(100) on 2 of ZnSnP₂(110), with [001] along [1-10], in 89.9 Å² and 240 atoms; the film is strained by +2.1% and +2.0% in the plane and −2.0% along its normal", "values": {"valence_offset_eV": -2.9, "conduction_offset_eV": -1.42, "work_of_separation_J_per_m2": 0.42, "shortest_distance_across_A": 1.65, "interface_dipole_eV": 1.04, "alignment": "staggered (type II), with the lower conduction edge in MoO₃ and the higher valence edge in ZnSnP₂"}, "standard_errors": {"valence_offset_eV": 0.2, "conduction_offset_eV": 0.2, "interface_dipole_eV": 0.2}, "definitions": {"valence_offset_eV": "The film's valence edge less the substrate's.", "conduction_offset_eV": "The film's conduction edge less the substrate's.", "work_of_separation_J_per_m2": "The energy to part the interface into two relaxed slabs, with the film still strained.", "shortest_distance_across_A": "The shortest distance between an atom of the substrate and one of the film.", "interface_dipole_eV": "How far joining raises the film's levels against the substrate's, from where a common vacuum level puts them.", "standard_errors": "Rough allowances for tied endings, a field in a slab, charge in r²SCAN's bands or a semimetal's gap on the k-mesh. They aren't statistical, and leave out the method's own error."}, "search": ["the learned potential PET-MAD, with D3's dispersion, relaxed 32 placings, and has a work of separation of 0.56 J/m² for this one", "ZnSnP₂ ends, before relaxing and in one cell of its face, in ZnSnP₂, ZnSnP₂ at 2.1 Å", "MoO₃ ends, before relaxing and in one cell of its face, in O, MoO at 1.8 Å, O at 2.2 Å"], "other_endings": [], "bonding": "shortest distance across 1.65 Å (O–P, the film's atom first); contacts within 1.17 times their covalent radii and 0.7 Å of both atoms' shortest: O–P 1.1 per nm² at 1.65 Å, O–Zn 2.2 per nm² at 2.10–2.11 Å, O–Sn 2.2 per nm² at 2.15 Å", "structure": {"cell_A": [[4.591, 6.506, 0.0], [-9.221, 6.506, 0.0], [0.0, 0.0, 57.6]], "symbols": "P Zn Sn P P Zn Sn P P Zn Sn P P Zn Sn P P Zn Sn P P Zn Sn P P Zn Sn P P Zn Sn P P Zn Sn P P Zn Sn P P Zn Sn P P Zn Sn P P Zn Sn P P Zn Sn P P Zn Sn P P Zn Sn P P Zn Sn P P Zn Sn P P Zn Sn P P Zn Sn P P Zn Sn P P Zn Sn P P Zn Sn P P Zn Sn P O Mo O O O O Mo O O Mo O O O O Mo O O Mo O O O O Mo O O Mo O O O O Mo O O Mo O O O O Mo O O Mo O O O O Mo O O Mo O O O O Mo O O Mo O O O O Mo O O Mo O O O O Mo O O Mo O O O O Mo O O Mo O O O O Mo O O Mo O O O O Mo O O Mo O O O O Mo O O Mo O O O O Mo O O Mo O O O O Mo O O Mo O O O O Mo O O Mo O O O O Mo O O Mo O O O O Mo O", "substrate_atoms": 96, "positions_from_the_learned_potential_A": [[-3.33, 7.29, 7.28], [-0.83, 3.08, 7.87], [-5.51, 6.22, 7.84], [1.23, 3.89, 7.22], [-4.7, 10.49, 9.37], [2.24, 3.29, 9.31], [-9.19, 6.5, 9.43], [-6.86, 7.43, 9.54], [1.2, 4.12, 11.33], [-5.76, 6.5, 11.45], [-1.16, 3.24, 11.44], [-3.5, 7.24, 11.53], [-6.97, 7.25, 13.34], [0.0, 0.0, 13.43], [2.3, 3.25, 13.43], [-4.57, 10.64, 13.51], [-3.42, 7.39, 15.33], [-1.16, 3.25, 15.42], [-5.77, 6.51, 15.42], [1.09, 4.0, 15.5], [-4.68, 10.5, 17.32], [2.3, 3.25, 17.41], [0.0, 0.0, 17.41], [-6.87, 7.39, 17.49], [1.19, 4.14, 19.31], [-5.77, 6.51, 19.4], [-1.16, 3.25, 19.4], [-3.52, 7.25, 19.49], [-6.97, 7.25, 21.3], [0.0, 0.0, 21.39], [2.3, 3.25, 21.39], [-4.57, 10.64, 21.48], [-3.42, 7.39, 23.29], [-1.16, 3.25, 23.38], [-5.77, 6.51, 23.38], [1.09, 4.0, 23.47], [-4.64, 10.49, 25.26], [-6.87, 9.72, 25.36], [-9.18, 6.49, 25.35], [-6.82, 7.35, 25.53], [1.24, 4.1, 27.21], [-5.75, 6.44, 27.56], [-1.11, 3.31, 27.26], [-3.53, 7.29, 27.55], [-7.23, 7.08, 29.44], [4.27, 6.57, 29.16], [-6.86, 9.71, 29.3], [-4.62, 10.78, 29.46], [-1.02, 0.79, 7.28], [-3.14, 9.59, 7.87], [1.4, 6.22, 7.84], [-1.08, 10.4, 7.22], [-2.38, 3.98, 9.37], [-0.07, 9.8, 9.31], [-2.28, 6.5, 9.43], [0.04, 7.43, 9.54], [-5.71, 4.12, 11.33], [1.15, 6.5, 11.45], [-3.48, 9.75, 11.44], [3.4, 7.24, 11.53], [-0.06, 7.25, 13.34], [-2.31, 6.51, 13.43], [-4.61, 3.25, 13.43], [-2.26, 4.14, 13.51], [-1.1, 0.88, 15.33], [-3.47, 9.76, 15.42], [1.14, 6.51, 15.42], [-1.22, 10.5, 15.5], [-2.36, 4.0, 17.32], [-4.61, 3.25, 17.41], [-2.31, 6.51, 17.41], [0.04, 7.39, 17.49], [-5.71, 4.14, 19.31], [1.14, 6.51, 19.4], [-3.47, 9.76, 19.4], [3.39, 7.25, 19.49], [-0.06, 7.25, 21.3], [-2.31, 6.51, 21.39], [-4.61, 3.25, 21.39], [-2.26, 4.14, 21.48], [-1.1, 0.88, 23.29], [-3.47, 9.76, 23.38], [1.14, 6.51, 23.38], [-1.22, 10.5, 23.47], [-2.4, 4.04, 25.22], [-0.04, 9.77, 25.4], [-2.37, 6.54, 25.41], [-0.0, 7.38, 25.44], [-5.71, 4.11, 27.35], [1.06, 6.47, 27.36], [-3.51, 9.82, 27.44], [3.28, 7.32, 27.25], [0.28, 7.05, 29.44], [-1.93, 6.41, 29.07], [0.37, 9.44, 29.05], [-2.04, 4.06, 29.39], [-2.83, 2.23, 50.38], [1.63, 8.56, 48.73], [0.64, 7.14, 48.55], [-1.24, 1.22, 48.23], [-0.45, 5.59, 46.43], [2.25, 6.17, 46.13], [1.26, 4.76, 45.94], [1.14, 4.59, 44.28], [0.75, 7.3, 43.71], [0.87, 7.47, 42.05], [-0.45, 5.64, 41.86], [2.22, 6.14, 41.55], [0.66, 7.18, 39.77], [-1.26, 1.17, 39.46], [2.01, 5.85, 39.27], [2.12, 6.02, 37.61], [-2.86, 2.23, 37.04], [1.63, 8.56, 35.39], [0.63, 7.15, 35.15], [-1.29, 1.23, 34.75], [-0.48, 5.56, 32.85], [2.19, 6.14, 32.69], [1.23, 4.71, 32.6], [1.4, 4.26, 30.89], [-0.53, 5.48, 50.38], [-0.66, 5.31, 48.73], [-1.65, 3.89, 48.55], [1.06, 4.47, 48.23], [-2.75, 2.34, 46.43], [-0.04, 2.91, 46.13], [-1.04, 1.51, 45.94], [-1.16, 1.34, 44.28], [-1.54, 4.05, 43.71], [-1.43, 4.22, 42.05], [-2.74, 2.39, 41.86], [-0.07, 2.88, 41.55], [-1.64, 3.93, 39.77], [1.03, 4.42, 39.46], [-0.29, 2.6, 39.27], [-0.17, 2.77, 37.61], [-0.56, 5.48, 37.04], [-0.68, 5.3, 35.4], [-1.67, 3.88, 35.16], [1.0, 4.47, 34.75], [-2.78, 2.35, 32.83], [-0.08, 2.87, 32.65], [-1.08, 1.46, 32.53], [-0.99, 1.02, 30.86], [-8.98, 6.57, 50.38], [-4.52, 12.9, 48.73], [-5.51, 11.48, 48.55], [-7.39, 5.56, 48.23], [-6.6, 9.93, 46.43], [-3.89, 10.5, 46.13], [-4.89, 9.1, 45.94], [-5.01, 8.93, 44.28], [-5.4, 11.64, 43.71], [-5.28, 11.81, 42.05], [-6.59, 9.98, 41.86], [-3.93, 10.47, 41.55], [-5.49, 11.52, 39.77], [-7.41, 5.51, 39.46], [-4.14, 10.19, 39.27], [-4.02, 10.36, 37.61], [-9.0, 6.56, 37.04], [-4.56, 12.92, 35.39], [-5.57, 11.51, 35.19], [-7.45, 5.54, 34.83], [-6.59, 9.95, 33.16], [-3.87, 10.56, 32.58], [-4.85, 9.14, 32.76], [-5.08, 8.58, 31.18], [-6.68, 9.82, 50.38], [-6.81, 9.65, 48.73], [-7.8, 8.23, 48.55], [-5.09, 8.81, 48.23], [-8.89, 6.68, 46.43], [-6.19, 7.25, 46.13], [-7.18, 5.84, 45.94], [-7.3, 5.68, 44.28], [-7.69, 8.39, 43.71], [-7.57, 8.56, 42.05], [-8.89, 6.72, 41.86], [-6.22, 7.22, 41.55], [-7.78, 8.27, 39.77], [-5.11, 8.76, 39.46], [-6.43, 6.93, 39.27], [-6.32, 7.11, 37.61], [-6.71, 9.82, 37.04], [-6.84, 9.65, 35.39], [-7.85, 8.24, 35.19], [-5.09, 8.85, 34.92], [-8.92, 6.66, 33.08], [-6.18, 7.29, 33.13], [-7.15, 5.96, 32.75], [-7.04, 6.33, 30.88], [-5.9, 4.4, 50.38], [-1.44, 10.73, 48.73], [-2.43, 9.31, 48.55], [-4.31, 3.39, 48.23], [-3.53, 7.76, 46.43], [-0.82, 8.33, 46.13], [-1.82, 6.93, 45.94], [-1.93, 6.76, 44.28], [-2.32, 9.47, 43.71], [-2.21, 9.64, 42.05], [-3.52, 7.81, 41.86], [-0.85, 8.31, 41.55], [-2.42, 9.35, 39.77], [-4.34, 3.34, 39.46], [-1.07, 8.02, 39.27], [-0.95, 8.19, 37.61], [-5.93, 4.4, 37.04], [-1.47, 10.73, 35.39], [-2.44, 9.3, 35.21], [-4.33, 3.36, 34.78], [-3.51, 7.82, 33.27], [-0.83, 8.32, 32.76], [-1.86, 6.93, 32.66], [-2.37, 6.91, 31.02], [-3.61, 7.65, 50.38], [-3.74, 7.48, 48.73], [-4.73, 6.06, 48.55], [-2.02, 6.64, 48.23], [-5.82, 4.51, 46.43], [-3.12, 5.08, 46.13], [-4.11, 3.67, 45.94], [-4.23, 3.51, 44.28], [-4.62, 6.22, 43.71], [-4.5, 6.39, 42.05], [-5.81, 4.56, 41.86], [-3.15, 5.05, 41.55], [-4.71, 6.1, 39.77], [-2.04, 6.59, 39.46], [-3.36, 4.76, 39.27], [-3.25, 4.94, 37.61], [-3.63, 7.65, 37.04], [-3.76, 7.45, 35.4], [-4.76, 6.04, 35.2], [-2.02, 6.59, 34.82], [-5.89, 4.54, 33.14], [-3.17, 5.08, 32.78], [-4.18, 3.69, 32.67], [-4.67, 3.67, 30.99]], "relaxed_positions_A": [[-3.33, 7.29, 7.28], [-0.83, 3.08, 7.87], [-5.51, 6.22, 7.84], [1.23, 3.89, 7.22], [-4.7, 10.49, 9.37], [2.24, 3.29, 9.31], [-9.19, 6.5, 9.43], [-6.86, 7.43, 9.54], [1.2, 4.12, 11.33], [-5.76, 6.5, 11.45], [-1.16, 3.24, 11.44], [-3.5, 7.24, 11.53], [-6.97, 7.25, 13.34], [0.0, 0.0, 13.43], [2.3, 3.25, 13.43], [-4.57, 10.64, 13.51], [-3.42, 7.39, 15.33], [-1.16, 3.25, 15.42], [-5.77, 6.51, 15.42], [1.09, 4.0, 15.5], [-4.68, 10.5, 17.32], [2.3, 3.25, 17.41], [0.0, 0.0, 17.41], [-6.87, 7.39, 17.49], [1.19, 4.14, 19.31], [-5.77, 6.51, 19.4], [-1.16, 3.25, 19.4], [-3.52, 7.25, 19.49], [-6.97, 7.25, 21.3], [0.0, 0.0, 21.39], [2.3, 3.25, 21.39], [-4.57, 10.64, 21.48], [-3.42, 7.39, 23.29], [-1.16, 3.25, 23.38], [-5.77, 6.51, 23.38], [1.09, 4.0, 23.47], [-4.63, 10.48, 25.28], [-6.87, 9.73, 25.33], [-9.17, 6.48, 25.33], [-6.82, 7.36, 25.53], [1.26, 4.11, 27.22], [-5.77, 6.46, 27.54], [-1.1, 3.3, 27.27], [-3.53, 7.28, 27.57], [-7.25, 7.09, 29.45], [4.29, 6.53, 29.15], [-6.84, 9.7, 29.28], [-4.59, 10.76, 29.5], [-1.02, 0.79, 7.28], [-3.14, 9.59, 7.87], [1.4, 6.22, 7.84], [-1.08, 10.4, 7.22], [-2.38, 3.98, 9.37], [-0.07, 9.8, 9.31], [-2.28, 6.5, 9.43], [0.04, 7.43, 9.54], [-5.71, 4.12, 11.33], [1.15, 6.5, 11.45], [-3.48, 9.75, 11.44], [3.4, 7.24, 11.53], [-0.06, 7.25, 13.34], [-2.31, 6.51, 13.43], [-4.61, 3.25, 13.43], [-2.26, 4.14, 13.51], [-1.1, 0.88, 15.33], [-3.47, 9.76, 15.42], [1.14, 6.51, 15.42], [-1.22, 10.5, 15.5], [-2.36, 4.0, 17.32], [-4.61, 3.25, 17.41], [-2.31, 6.51, 17.41], [0.04, 7.39, 17.49], [-5.71, 4.14, 19.31], [1.14, 6.51, 19.4], [-3.47, 9.76, 19.4], [3.39, 7.25, 19.49], [-0.06, 7.25, 21.3], [-2.31, 6.51, 21.39], [-4.61, 3.25, 21.39], [-2.26, 4.14, 21.48], [-1.1, 0.88, 23.29], [-3.47, 9.76, 23.38], [1.14, 6.51, 23.38], [-1.22, 10.5, 23.47], [-2.39, 4.03, 25.24], [-0.04, 9.78, 25.39], [-2.38, 6.54, 25.41], [-0.01, 7.39, 25.45], [-5.7, 4.12, 27.36], [1.07, 6.48, 27.34], [-3.5, 9.81, 27.44], [3.29, 7.31, 27.25], [0.29, 7.05, 29.45], [-1.91, 6.39, 29.04], [0.38, 9.44, 29.02], [-2.01, 4.05, 29.43], [-2.83, 2.2, 50.4], [1.63, 8.53, 48.75], [0.64, 7.11, 48.57], [-1.24, 1.19, 48.24], [-0.45, 5.56, 46.45], [2.25, 6.13, 46.15], [1.26, 4.73, 45.96], [1.14, 4.56, 44.3], [0.75, 7.27, 43.73], [0.87, 7.44, 42.06], [-0.45, 5.61, 41.88], [2.22, 6.11, 41.57], [0.66, 7.15, 39.78], [-1.26, 1.14, 39.48], [2.01, 5.82, 39.29], [2.12, 5.99, 37.62], [-2.86, 2.2, 37.06], [1.63, 8.53, 35.4], [0.63, 7.11, 35.2], [-1.3, 1.18, 34.81], [-0.45, 5.57, 32.97], [2.2, 6.07, 32.71], [1.19, 4.61, 32.61], [1.39, 4.21, 30.9], [-0.53, 5.45, 50.4], [-0.66, 5.28, 48.75], [-1.65, 3.86, 48.57], [1.06, 4.44, 48.24], [-2.75, 2.31, 46.45], [-0.04, 2.88, 46.15], [-1.04, 1.47, 45.96], [-1.15, 1.31, 44.3], [-1.54, 4.02, 43.73], [-1.43, 4.19, 42.06], [-2.74, 2.36, 41.88], [-0.07, 2.85, 41.57], [-1.64, 3.9, 39.78], [1.03, 4.39, 39.48], [-0.29, 2.56, 39.29], [-0.17, 2.74, 37.62], [-0.56, 5.45, 37.06], [-0.67, 5.27, 35.4], [-1.67, 3.85, 35.21], [1.0, 4.41, 34.8], [-2.75, 2.36, 32.93], [-0.06, 2.82, 32.68], [-1.11, 1.37, 32.55], [-1.03, 1.01, 30.87], [-8.98, 6.54, 50.4], [-4.51, 12.87, 48.75], [-5.5, 11.45, 48.57], [-7.39, 5.53, 48.24], [-6.6, 9.9, 46.45], [-3.89, 10.47, 46.15], [-4.89, 9.06, 45.96], [-5.01, 8.9, 44.3], [-5.4, 11.61, 43.73], [-5.28, 11.78, 42.06], [-6.59, 9.95, 41.88], [-3.93, 10.44, 41.57], [-5.49, 11.49, 39.78], [-7.41, 5.48, 39.48], [-4.14, 10.15, 39.29], [-4.02, 10.33, 37.62], [-9.0, 6.53, 37.06], [-4.56, 12.87, 35.4], [-5.57, 11.47, 35.24], [-7.46, 5.49, 34.87], [-6.53, 9.94, 33.22], [-3.85, 10.55, 32.56], [-4.84, 9.12, 32.77], [-5.08, 8.58, 31.19], [-6.68, 9.79, 50.4], [-6.81, 9.61, 48.75], [-7.8, 8.2, 48.57], [-5.09, 8.78, 48.24], [-8.89, 6.65, 46.45], [-6.19, 7.22, 46.15], [-7.18, 5.81, 45.96], [-7.3, 5.65, 44.3], [-7.69, 8.36, 43.73], [-7.57, 8.52, 42.06], [-8.89, 6.69, 41.88], [-6.22, 7.19, 41.57], [-7.78, 8.24, 39.78], [-5.11, 8.73, 39.48], [-6.43, 6.9, 39.29], [-6.32, 7.07, 37.62], [-6.71, 9.79, 37.06], [-6.84, 9.6, 35.4], [-7.84, 8.2, 35.23], [-5.1, 8.8, 34.97], [-8.88, 6.64, 33.16], [-6.19, 7.26, 33.13], [-7.15, 5.92, 32.72], [-7.01, 6.31, 30.88], [-5.9, 4.37, 50.4], [-1.44, 10.7, 48.75], [-2.43, 9.28, 48.57], [-4.31, 3.36, 48.24], [-3.53, 7.73, 46.45], [-0.82, 8.3, 46.15], [-1.81, 6.9, 45.96], [-1.93, 6.73, 44.3], [-2.32, 9.44, 43.73], [-2.2, 9.61, 42.06], [-3.52, 7.78, 41.88], [-0.85, 8.27, 41.57], [-2.41, 9.32, 39.78], [-4.34, 3.31, 39.48], [-1.06, 7.99, 39.29], [-0.95, 8.16, 37.62], [-5.93, 4.36, 37.06], [-1.48, 10.69, 35.4], [-2.44, 9.27, 35.25], [-4.34, 3.33, 34.84], [-3.51, 7.83, 33.3], [-0.86, 8.29, 32.81], [-1.88, 6.85, 32.68], [-2.32, 6.86, 31.04], [-3.61, 7.62, 50.4], [-3.74, 7.44, 48.75], [-4.73, 6.03, 48.57], [-2.02, 6.61, 48.24], [-5.82, 4.48, 46.45], [-3.11, 5.05, 46.15], [-4.11, 3.64, 45.96], [-4.23, 3.48, 44.3], [-4.62, 6.19, 43.73], [-4.5, 6.36, 42.06], [-5.81, 4.52, 41.88], [-3.15, 5.02, 41.57], [-4.71, 6.07, 39.78], [-2.04, 6.56, 39.48], [-3.36, 4.73, 39.29], [-3.25, 4.91, 37.62], [-3.63, 7.62, 37.06], [-3.76, 7.42, 35.41], [-4.77, 6.01, 35.25], [-2.04, 6.55, 34.88], [-5.89, 4.54, 33.21], [-3.19, 5.05, 32.81], [-4.19, 3.6, 32.69], [-4.65, 3.62, 31.01]], "largest_force_eV_per_A": 0.055}, "notes_on_the_results": {"warnings": ["In r²SCAN's narrower gaps the two crystals' bands overlap, so charge that passes between them may make the offsets too small."]}, "run_times": ["structure search with the learned potential PET-MAD and D3 (240 atoms): 918 s on 16 vCPUs (AMD EPYC).", "r²SCAN+rVV10 potentials and edges of a bulk crystal in our DFT code, 2 runs (8 to 16 atoms): 6 to 7 s each on 16 vCPUs (AMD EPYC).", "HSE06 band edges of a bulk crystal in our DFT code, 2 runs (8 to 16 atoms): 9 to 13 s each on 16 vCPUs (AMD EPYC, Intel Xeon).", "r²SCAN+rVV10 relaxation of a slab in our DFT code, 3 runs (96 to 240 atoms): 62 to 2,556 s each on 16 vCPUs (AMD EPYC, Intel Xeon).", "r²SCAN+rVV10 single point of a slab in our DFT code, 3 runs (96 to 240 atoms): 61 to 431 s each on 16 vCPUs (AMD EPYC, Intel Xeon)."]}